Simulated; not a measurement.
{"material": "amorphous La₅₈Si₄₂ oxynitride with 10% N", "family": "silicate, aluminate and oxynitride glasses", "design": {"Al": 0, "Mg": 0, "Sr": 0, "La": 58, "Y": 0, "Sc": 0, "Ta": 0, "Ti": 0, "nitrogen": 10}, "nominal_atomic_percent": {"La": 22.07, "Si": 15.98, "O": 55.76, "N": 6.2}, "method": "One small cell of this glass, which a learned potential quenched from the melt. r²SCAN in the DFT code relaxed the atoms without spin, in a cell whose volume the potential had set, and HSE06 was run on the result. A gap lies between a cell's highest filled and lowest empty levels at Γ, so tail and defect states count. The formation energy is from the elements' crystals and O₂ and N₂ molecules, with no correction. The quench is many orders of magnitude faster than any real melt's, and the glass has no hydrogen or pores, so a deposited film may be denser or lighter. This composition may crystallise, unmix or lose nitrogen when it is really melted.", "check_against_measurements": "None of these values has been checked against measurements.", "atoms_in_the_cell": {"La": 17, "N": 5, "O": 44, "Si": 13}, "shows_crystalline_order": false, "formation_energy_ev_per_atom": -3.187, "r2scan_gap_ev": 3.564, "hse06_gap_ev": 4.583, "relaxation": {"converged": true, "steps": 8, "energy_change_ev": -0.15, "largest_force_left_ev_per_angstrom": 0.039}, "structure_from_the_learned_potential": {"cubic_cell_side_angstrom": 10.562, "positions_angstrom": {"La": [[1.08, 7.157, 2.454], [7.503, 9.556, 3.157], [3.979, 1.314, 2.833], [5.149, 6.519, 10.317], [4.281, 4.007, 6.977], [0.324, 3.618, 4.284], [7.004, 3.1, 4.324], [5.656, 10.288, 9.324], [8.72, 1.924, 8.003], [4.116, 5.191, 3.192], [0.1, 6.024, 7.619], [6.857, 8.002, 6.476], [6.76, 3.29, 0.081], [1.848, 0.442, 10.123], [0.222, 4.062, 0.528], [8.909, 8.01, 10.505], [2.202, 0.384, 6.259]], "N": [[0.236, 6.194, 10.14], [4.569, 4.134, 9.441], [10.055, 1.652, 2.763], [3.117, 7.873, 3.594], [0.825, 7.263, 5.01]], "O": [[0.067, 0.233, 8.59], [6.719, 8.302, 9.937], [2.808, 6.767, 0.487], [3.385, 5.945, 5.461], [7.67, 5.553, 0.576], [2.924, 8.438, 6.315], [7.382, 1.859, 2.118], [1.742, 1.463, 4.136], [9.426, 4.797, 2.558], [4.751, 7.527, 8.102], [5.876, 2.153, 6.574], [8.743, 10.312, 1.225], [1.023, 8.665, 0.206], [5.147, 7.126, 2.021], [5.673, 10.039, 6.95], [8.8, 8.511, 4.926], [4.197, 0.595, 5.117], [6.259, 5.088, 6.289], [3.226, 9.724, 8.558], [9.197, 2.305, 0.227], [0.112, 3.551, 8.58], [4.997, 9.756, 2.416], [0.358, 9.661, 3.718], [2.157, 2.93, 0.091], [0.259, 2.031, 6.389], [7.012, 1.427, 9.419], [0.166, 9.586, 6.306], [8.34, 10.07, 7.501], [4.175, 1.427, 10.465], [1.542, 4.304, 6.491], [8.64, 3.87, 5.979], [7.636, 4.041, 8.419], [9.929, 8.18, 8.35], [1.862, 0.352, 1.885], [8.608, 7.293, 2.279], [8.395, 6.269, 7.171], [2.122, 7.33, 8.54], [6.81, 0.611, 4.716], [5.837, 8.23, 4.325], [2.463, 2.186, 7.792], [4.436, 3.441, 1.459], [4.721, 3.255, 4.224], [6.872, 5.099, 3.059], [1.68, 4.939, 2.87]], "Si": [[5.645, 0.696, 5.874], [8.872, 1.373, 1.553], [1.558, 7.246, 10.125], [4.699, 8.286, 3.102], [3.339, 8.244, 7.885], [7.698, 4.804, 6.988], [0.786, 0.615, 3.079], [1.096, 3.009, 7.399], [3.782, 3.08, 10.516], [8.098, 5.713, 2.176], [2.582, 7.314, 5.111], [10.405, 8.656, 4.977], [9.865, 9.646, 7.727]]}}, "structure_relaxed_by_dft": {"cubic_cell_side_angstrom": 10.562, "positions_angstrom": {"La": [[1.1, 7.189, 2.425], [7.539, 9.534, 3.133], [3.985, 1.32, 2.858], [5.181, 6.515, 10.327], [4.293, 3.987, 6.979], [0.329, 3.653, 4.265], [7.057, 3.127, 4.293], [5.646, 10.283, 9.332], [8.682, 1.938, 7.959], [4.156, 5.198, 3.197], [0.096, 6.02, 7.614], [6.815, 7.995, 6.451], [6.751, 3.278, 0.078], [1.801, 0.418, 10.166], [0.209, 4.045, 0.518], [8.901, 7.976, 10.482], [2.187, 0.398, 6.3]], "N": [[0.249, 6.189, 10.13], [4.554, 4.07, 9.436], [10.085, 1.65, 2.707], [3.14, 7.846, 3.594], [0.845, 7.279, 5.036]], "O": [[0.072, 0.249, 8.552], [6.714, 8.304, 9.991], [2.825, 6.753, 0.481], [3.391, 5.961, 5.497], [7.653, 5.564, 0.582], [2.959, 8.465, 6.31], [7.404, 1.837, 2.092], [1.731, 1.417, 4.143], [9.366, 4.751, 2.573], [4.759, 7.604, 8.153], [6.019, 2.164, 6.572], [8.778, 10.288, 1.193], [1.062, 8.645, 0.18], [5.165, 7.157, 2.0], [5.678, 10.059, 6.945], [8.794, 8.455, 4.948], [4.193, 0.71, 5.195], [6.252, 5.152, 6.327], [3.173, 9.753, 8.543], [9.191, 2.279, 0.187], [0.117, 3.569, 8.552], [5.035, 9.767, 2.457], [0.281, 9.637, 3.684], [2.141, 2.876, 0.121], [0.243, 2.043, 6.372], [6.99, 1.409, 9.412], [0.151, 9.618, 6.276], [8.333, 10.081, 7.482], [4.159, 1.372, 10.484], [1.495, 4.313, 6.454], [8.643, 3.95, 6.021], [7.599, 4.036, 8.445], [9.95, 8.198, 8.33], [1.88, 0.261, 1.92], [8.613, 7.285, 2.275], [8.348, 6.299, 7.304], [2.147, 7.306, 8.525], [6.784, 0.604, 4.673], [5.841, 8.183, 4.328], [2.455, 2.232, 7.765], [4.413, 3.406, 1.469], [4.773, 3.279, 4.247], [6.821, 5.127, 3.048], [1.671, 4.923, 2.843]], "Si": [[5.682, 0.724, 5.881], [8.883, 1.347, 1.512], [1.58, 7.223, 10.105], [4.718, 8.286, 3.102], [3.328, 8.27, 7.89], [7.674, 4.838, 7.04], [0.779, 0.588, 3.072], [1.077, 3.025, 7.366], [3.766, 3.026, 10.527], [8.076, 5.717, 2.184], [2.596, 7.324, 5.125], [10.394, 8.649, 4.981], [9.862, 9.659, 7.708]]}}, "run_times": ["a learned potential's quench at 7 K/ps in LAMMPS, 4 melts to a run, 4 runs (400 to 402 atoms): 3,733 to 4,779 s each on 4 vCPUs (AMD EPYC).", "a learned potential's quench of 6 small cells in LAMMPS (79 atoms): 173 s on 4 vCPUs (AMD EPYC).", "r²SCAN relaxation, 6 runs (79 to 84 atoms): 39 to 225 s each on 16 vCPUs (AMD EPYC, Intel Xeon).", "r²SCAN single point, 6 runs (79 to 84 atoms): 7 to 13 s each on 16 vCPUs (AMD EPYC).", "HSE06 single point, 6 runs (79 to 84 atoms): 21 to 40 s each on 16 vCPUs (AMD EPYC, Intel Xeon)."]}